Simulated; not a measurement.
{"material": "P6₃/mmc Tm(10-10) on Pmn2₁ Cu₂CdSiSe₄(110)", "family": "metals on semiconductors and insulators", "design": {"substrate": "Cu2CdSiSe4", "film": "Tm", "fit": 1}, "method": "One abrupt interface between two stoichiometric slabs in vacuum, at 0 K, with the film strained to the substrate. Indices are on the axes of each space group's standard setting. Each crystal was relaxed beforehand in r²SCAN+rVV10 in VASP. The learned potential PET-MAD ranked its faces and endings, and with D3 chose the arrangement, and but for magnetic metals and some other magnets set the film's thinning and inner displacements and each slab's far face, which DFT holds as they are. r²SCAN+rVV10 in our DFT code (PAW, 480 eV, dipole correction) relaxed up to 6 Å on each side of the interface, and the same atoms of each slab alone, for up to three pairs of endings. The values are those of the pair with the highest work of separation less the cost of its two cuts, which is the potential's less what the bare slabs gain in DFT. Band edges are those of the unstrained bulk crystals in HSE06, plus any spin–orbit shift from r²SCAN in VASP, lined up by the atoms' potentials in each slab's middle, and followed to the interface along any field there.", "check_against_measurements": {"summary": "The barriers were compared with published measurements on 249 pairs, whatever face was measured and with a pair's two barriers related by its measured gap, and were 0.45 eV off for electrons and 0.53 for holes (root mean square), with the largest misses on wide gaps. Their differences between two substrates under one metal beat predicting none, though for electrons only narrowly without the gaps of over 5 eV, but those between two metals on one substrate didn't: they were 0.44 eV off against 0.38, though 70% of those measured at 0.2 eV or more had the right sign. The works were compared with those of 62 pairs, mostly from liquid drops on ceramics or glass and then raised by 28% (the median by which the solid metals' calculated surface energies exceed their liquids' measured surface tensions), and were 0.76 J/m² too high on average, most of all on nitrides, SiC and diamond, and their differences were worse than predicting none (1.04 against 0.54 J/m²). The dipole is unchecked. Where two metals' barriers were calculated to differ by 0.65 eV or more, the measured difference was typically a third of that, so a ranking of metals is the calculation's, and may not hold in real contacts. The 25 electron barriers that were calculated at 0.6 eV or less, with 1.5 eV or more for holes, were 0.5 eV too low on average. About a fifth of the library was added after this comparison: most of its magnets, ordered alloys and semimetals, every crystal of over 24 atoms, and those with Pr, Nd or a noble gas. Eleven electron barriers with those metals, seven of them Cr's, were then 0.77 eV off, or 0.43 without Cr on BN, which was 2.2 eV too low. Three more were stopped unfinished.", "properties": {"electron barrier": {"bar": "missed, with an error in a change of substrate of 0.63 eV, against a bar of 0.40 and 1.31 for predicting no change", "least_change_taken_as_resolved": "0.65 eV"}, "hole barrier": {"bar": "missed, with an error in a change of substrate of 0.80 eV, against a bar of 0.40 and 1.71 for predicting no change", "least_change_taken_as_resolved": "0.8 eV"}}, "failed": {"a barrier's change between two metals on one substrate": "an error of 0.44 eV, against a bar of 0.40 and 0.38 for predicting no change", "work of separation": "an error in a change of 1.04 J/m², against a bar of 0.45 and 0.54 for predicting no change"}}, "warnings": ["The 4f electrons of Tm are held in the core, as for a trivalent atom, by pslibrary's PAW files with an added f projector that was set by agreement with VASP.", "Nothing tests whether the two crystals would react, or whether this interface could be grown. Other faces, endings or oxygen contents can give very different values."], "caution": "Some of these results are doubtful; see the notes after them.", "substrate": {"formula": "Cu2CdSiSe4", "space_group": "Pmn2_1", "lattice_lengths_A": [7.989, 6.775, 6.556], "face": "(110)", "cells_in_the_ending": 1, "outer_planes_before_relaxing": "CdSe, CuSe at 0.4 Å, CuSe at 1.3 Å, SiSe at 1.8 Å", "hse06_gap_eV": 1.57, "r2scan_rvv10_gap_without_spin_orbit_coupling_eV": 0.8, "spin_orbit_coupling_included": true, "bare_ionisation_energy_eV": 5.45, "bare_electron_affinity_eV": 3.88}, "film": {"formula": "Tm", "space_group": "P6_3/mmc", "lattice_lengths_A": [3.548, 3.548, 5.491], "face": "(10-10)", "cells_in_the_ending": 1, "outer_planes_before_relaxing": "Tm, Tm at 1.0 Å", "note": "The lattice lengths are the unstrained crystal's, and the bare levels the strained film's.", "bare_work_function_eV": 3.59}, "fit": "7 cells of Tm(10-10) on 2 of Cu₂CdSiSe₄(110), with [1-21-3] along [001], in 137.4 Å² and 216 atoms; the film is strained by +1.3% and −0.6% in the plane and −0.2% along its normal", "values": {"electron_barrier_eV": 0.2, "hole_barrier_eV": 1.38, "work_of_separation_J_per_m2": 2.26, "shortest_distance_across_A": 2.68, "interface_dipole_eV": -0.49}, "standard_errors": {"electron_barrier_eV": 0.2, "hole_barrier_eV": 0.2, "interface_dipole_eV": 0.2}, "definitions": {"electron_barrier_eV": "The substrate's conduction edge less the Fermi level.", "hole_barrier_eV": "The Fermi level less the substrate's valence edge.", "work_of_separation_J_per_m2": "The energy to part the interface into two relaxed slabs, with the film still strained.", "shortest_distance_across_A": "The shortest distance between an atom of the substrate and one of the film.", "interface_dipole_eV": "How far joining raises the film's levels against the substrate's, from where a common vacuum level puts them.", "standard_errors": "Rough allowances for tied endings, a field in a slab, charge in r²SCAN's bands or a semimetal's gap on the k-mesh. They aren't statistical, and leave out the method's own error."}, "search": ["the learned potential PET-MAD, with D3's dispersion, relaxed 32 placings, and has a work of separation of 2.30 J/m² for this one", "Cu₂CdSiSe₄ ends, before relaxing and in one cell of its face, in CdSe, CuSe at 0.4 Å, CuSe at 1.3 Å, SiSe at 1.8 Å", "Tm ends, before relaxing and in one cell of its face, in Tm, Tm at 1.0 Å", "the potential has no spin, and was given Y in place of Tm"], "other_endings": [], "bonding": "shortest distance across 2.68 Å (Tm–Se, the film's atom first); contacts within 1.17 times their covalent radii and 0.7 Å of both atoms' shortest: Tm–Se 17.5 per nm² at 2.68–3.16 Å, Tm–Cu 8.7 per nm² at 2.73–3.21 Å, Tm–Cd 4.4 per nm² at 2.89–3.53 Å", "structure": {"cell_A": [[6.556, 0.0, 0.0], [0.0, 20.949, 0.0], [0.0, 0.0, 50.4]], "symbols": "Cd Se Cu Se Cu Se Si Se Se Si Se Cu Se Cu Se Cd Cd Se Cu Se Cu Se Si Se Se Si Se Cu Se Cu Se Cd Cd Se Cu Se Cu Se Si Se Se Si Se Cu Se Cu Se Cd Cd Se Cu Se Cu Se Si Se Se Si Se Cu Se Cu Se Cd Cd Se Cu Se Cu Se Si Se Se Si Se Cu Se Cu Se Cd Cd Se Cu Se Cu Se Si Se Se Si Se Cu Se Cu Se Cd Cd Se Cu Se Cu Se Si Se Se Si Se Cu Se Cu Se Cd Cd Se Cu Se Cu Se Si Se Se Si Se Cu Se Cu Se Cd Cd Se Cu Se Cu Se Si Se Se Si Se Cu Se Cu Se Cd Cd Se Cu Se Cu Se Si Se Se Si Se Cu Se Cu Se Cd Tm Tm Tm Tm Tm Tm Tm Tm Tm Tm Tm Tm Tm Tm Tm Tm Tm Tm Tm Tm Tm Tm Tm Tm Tm Tm Tm Tm Tm Tm Tm Tm Tm Tm Tm Tm Tm Tm Tm Tm Tm Tm Tm Tm Tm Tm Tm Tm Tm Tm Tm Tm Tm Tm Tm Tm", "substrate_atoms": 160, "positions_from_the_learned_potential_A": [[0.27, 10.16, 7.56], [2.7, 9.76, 6.76], [3.42, 1.25, 7.81], [5.62, 1.95, 7.28], [0.37, 6.19, 8.68], [2.52, 6.28, 7.88], [3.23, 8.33, 8.46], [5.54, 8.14, 8.57], [2.19, 2.75, 9.13], [6.46, 2.56, 9.3], [5.54, 4.61, 9.68], [3.09, 4.92, 9.73], [2.4, 9.07, 10.5], [6.55, 9.3, 10.43], [5.9, 1.08, 10.97], [3.24, 1.1, 10.94], [6.53, 5.53, 11.96], [2.63, 5.51, 11.98], [3.28, 7.8, 12.36], [5.67, 8.02, 12.38], [0.0, 1.91, 13.13], [2.39, 1.97, 13.35], [3.23, 4.08, 13.67], [5.52, 3.95, 13.82], [2.24, 8.82, 14.26], [6.5, 8.69, 14.41], [5.67, 0.32, 14.74], [3.28, 0.38, 14.95], [2.39, 4.74, 15.7], [0.0, 4.97, 15.72], [5.9, 7.25, 16.1], [3.25, 7.24, 16.12], [6.53, 1.15, 17.13], [2.63, 1.13, 17.14], [3.28, 3.42, 17.53], [5.67, 3.64, 17.55], [0.0, 8.0, 18.29], [2.39, 8.06, 18.51], [3.23, 10.18, 18.83], [5.52, 10.05, 18.99], [2.24, 4.43, 19.43], [6.5, 4.3, 19.58], [5.67, 6.42, 19.9], [3.28, 6.48, 20.12], [2.39, 0.36, 20.87], [0.0, 0.59, 20.89], [5.9, 2.87, 21.27], [3.25, 2.86, 21.29], [6.53, 7.24, 22.3], [2.63, 7.23, 22.31], [3.28, 9.51, 22.69], [5.67, 9.73, 22.72], [0.0, 3.62, 23.46], [2.39, 3.68, 23.68], [3.23, 5.79, 24.0], [5.52, 5.66, 24.15], [2.24, 0.05, 24.6], [6.5, 10.4, 24.75], [5.67, 2.04, 25.07], [3.28, 2.09, 25.29], [2.39, 6.46, 26.03], [0.0, 6.68, 26.05], [5.93, 8.98, 26.45], [3.35, 8.86, 26.22], [0.08, 3.0, 27.36], [2.69, 2.88, 27.49], [3.19, 5.17, 27.95], [5.58, 5.46, 27.91], [6.49, 9.95, 28.58], [2.32, 9.77, 28.47], [3.24, 1.45, 29.28], [5.59, 1.38, 29.19], [2.1, 6.02, 30.02], [6.38, 6.29, 29.87], [5.41, 8.39, 30.21], [3.0, 8.24, 30.09], [0.62, 0.6, 32.86], [3.19, 0.4, 31.79], [5.21, 5.21, 31.59], [2.15, 2.84, 31.2], [0.27, 20.63, 7.56], [2.7, 20.24, 6.76], [3.42, 11.72, 7.81], [5.62, 12.43, 7.28], [0.37, 16.66, 8.68], [2.52, 16.75, 7.88], [3.23, 18.81, 8.46], [5.54, 18.62, 8.57], [2.19, 13.23, 9.13], [6.46, 13.04, 9.3], [5.54, 15.09, 9.68], [3.09, 15.4, 9.73], [2.4, 19.55, 10.5], [6.55, 19.77, 10.43], [5.9, 11.56, 10.97], [3.24, 11.58, 10.94], [6.53, 16.0, 11.96], [2.63, 15.99, 11.98], [3.28, 18.27, 12.36], [5.67, 18.5, 12.38], [0.0, 12.39, 13.13], [2.39, 12.44, 13.35], [3.23, 14.56, 13.67], [5.52, 14.43, 13.82], [2.24, 19.29, 14.26], [6.5, 19.16, 14.41], [5.67, 10.8, 14.74], [3.28, 10.86, 14.95], [2.39, 15.22, 15.7], [0.0, 15.44, 15.72], [5.9, 17.73, 16.1], [3.25, 17.71, 16.12], [6.53, 11.62, 17.13], [2.63, 11.61, 17.14], [3.28, 13.89, 17.53], [5.67, 14.12, 17.55], [0.0, 18.48, 18.29], [2.39, 18.54, 18.51], [3.23, 20.65, 18.83], [5.52, 20.52, 18.99], [2.24, 14.91, 19.43], [6.5, 14.78, 19.58], [5.67, 16.89, 19.9], [3.28, 16.95, 20.12], [2.39, 10.84, 20.87], [0.0, 11.06, 20.89], [5.9, 13.35, 21.27], [3.25, 13.33, 21.29], [6.53, 17.71, 22.3], [2.63, 17.7, 22.31], [3.28, 19.98, 22.69], [5.67, 20.21, 22.72], [0.0, 14.1, 23.46], [2.39, 14.15, 23.68], [3.23, 16.27, 24.0], [5.52, 16.14, 24.15], [2.24, 10.53, 24.6], [6.5, 20.87, 24.75], [5.67, 12.51, 25.07], [3.28, 12.57, 25.29], [2.39, 16.93, 26.03], [0.0, 17.16, 26.05], [5.9, 19.44, 26.41], [3.26, 19.4, 26.41], [0.16, 13.22, 27.38], [2.75, 13.25, 27.59], [3.28, 15.58, 27.96], [5.7, 15.69, 27.81], [0.05, 20.28, 28.54], [2.39, 20.3, 28.79], [3.18, 11.71, 29.42], [5.58, 11.96, 29.44], [2.2, 16.96, 29.69], [6.48, 16.65, 29.7], [5.36, 18.6, 29.8], [2.76, 19.11, 30.94], [1.87, 9.25, 32.08], [3.04, 11.94, 31.72], [5.88, 15.58, 31.76], [3.14, 14.29, 30.52], [0.71, 18.42, 43.64], [3.99, 18.42, 42.5], [1.65, 19.92, 40.52], [4.93, 19.92, 39.41], [0.83, 18.49, 37.27], [4.2, 18.43, 36.2], [2.16, 19.57, 33.97], [5.3, 19.6, 32.39], [2.58, 0.47, 43.64], [5.86, 0.46, 42.5], [3.52, 1.96, 40.52], [0.24, 1.96, 39.41], [2.58, 0.47, 37.25], [5.89, 0.63, 35.53], [2.75, 2.07, 34.16], [5.42, 2.42, 31.79], [4.45, 3.46, 43.64], [1.18, 3.45, 42.5], [5.39, 4.96, 40.52], [2.12, 4.96, 39.41], [4.36, 3.38, 37.4], [1.05, 3.62, 36.36], [5.04, 4.74, 34.44], [1.52, 5.21, 32.85], [1.64, 9.44, 43.64], [4.92, 9.44, 42.5], [2.58, 10.94, 40.52], [5.86, 10.94, 39.41], [1.63, 9.44, 37.36], [4.91, 9.43, 36.2], [2.77, 10.84, 34.23], [6.02, 10.72, 31.99], [6.33, 6.45, 43.64], [3.05, 6.45, 42.5], [0.71, 7.95, 40.52], [3.99, 7.95, 39.41], [6.21, 6.46, 37.34], [2.93, 6.49, 36.12], [0.61, 8.05, 34.32], [4.07, 7.7, 32.82], [3.52, 12.44, 43.64], [0.24, 12.43, 42.5], [4.46, 13.93, 40.52], [1.18, 13.93, 39.41], [3.51, 12.48, 37.28], [0.2, 12.37, 36.04], [4.46, 13.71, 33.79], [1.23, 13.78, 33.0], [5.39, 15.43, 43.64], [2.11, 15.43, 42.5], [6.33, 16.93, 40.52], [3.05, 16.93, 39.41], [5.54, 15.42, 37.25], [2.3, 15.46, 35.95], [6.42, 16.88, 34.24], [3.14, 16.72, 32.49]], "relaxed_positions_A": [[0.27, 10.16, 7.56], [2.7, 9.76, 6.76], [3.42, 1.25, 7.81], [5.62, 1.95, 7.28], [0.37, 6.19, 8.68], [2.52, 6.28, 7.88], [3.23, 8.33, 8.46], [5.54, 8.14, 8.57], [2.19, 2.75, 9.13], [6.46, 2.56, 9.3], [5.54, 4.61, 9.68], [3.09, 4.92, 9.73], [2.4, 9.07, 10.5], [6.55, 9.3, 10.43], [5.9, 1.08, 10.97], [3.24, 1.1, 10.94], [6.53, 5.53, 11.96], [2.63, 5.51, 11.98], [3.28, 7.8, 12.36], [5.67, 8.02, 12.38], [0.0, 1.91, 13.13], [2.39, 1.97, 13.35], [3.23, 4.08, 13.67], [5.52, 3.95, 13.82], [2.24, 8.82, 14.26], [6.5, 8.69, 14.41], [5.67, 0.32, 14.74], [3.28, 0.38, 14.95], [2.39, 4.74, 15.7], [0.0, 4.97, 15.72], [5.9, 7.25, 16.1], [3.25, 7.24, 16.12], [6.53, 1.15, 17.13], [2.63, 1.13, 17.14], [3.28, 3.42, 17.53], [5.67, 3.64, 17.55], [0.0, 8.0, 18.29], [2.39, 8.06, 18.51], [3.23, 10.18, 18.83], [5.52, 10.05, 18.99], [2.24, 4.43, 19.43], [6.5, 4.3, 19.58], [5.67, 6.42, 19.9], [3.28, 6.48, 20.12], [2.39, 0.36, 20.87], [0.0, 0.59, 20.89], [5.9, 2.87, 21.27], [3.25, 2.86, 21.29], [6.53, 7.24, 22.3], [2.63, 7.23, 22.31], [3.28, 9.51, 22.69], [5.67, 9.73, 22.72], [0.0, 3.62, 23.46], [2.39, 3.68, 23.68], [3.23, 5.79, 24.0], [5.52, 5.66, 24.15], [2.24, 0.05, 24.6], [6.5, 10.4, 24.75], [5.67, 2.04, 25.07], [3.28, 2.09, 25.29], [2.39, 6.46, 26.03], [0.0, 6.68, 26.05], [5.93, 9.0, 26.46], [3.34, 8.89, 26.28], [0.06, 2.99, 27.41], [2.68, 2.91, 27.44], [3.21, 5.2, 28.0], [5.61, 5.47, 27.93], [6.46, 10.02, 28.61], [2.28, 9.82, 28.49], [3.15, 1.44, 29.22], [5.52, 1.42, 29.25], [2.16, 6.01, 30.07], [6.43, 6.33, 29.88], [5.42, 8.4, 30.21], [3.04, 8.22, 30.02], [0.55, 0.54, 32.83], [3.26, 0.39, 31.74], [5.36, 5.21, 31.63], [2.09, 2.76, 31.15], [0.27, 20.63, 7.56], [2.7, 20.24, 6.76], [3.42, 11.72, 7.81], [5.62, 12.43, 7.28], [0.37, 16.66, 8.68], [2.52, 16.75, 7.88], [3.23, 18.81, 8.46], [5.54, 18.62, 8.57], [2.19, 13.23, 9.13], [6.46, 13.04, 9.3], [5.54, 15.09, 9.68], [3.09, 15.4, 9.73], [2.4, 19.55, 10.5], [6.55, 19.77, 10.43], [5.9, 11.56, 10.97], [3.24, 11.58, 10.94], [6.53, 16.0, 11.96], [2.63, 15.99, 11.98], [3.28, 18.27, 12.36], [5.67, 18.5, 12.38], [0.0, 12.39, 13.13], [2.39, 12.44, 13.35], [3.23, 14.56, 13.67], [5.52, 14.43, 13.82], [2.24, 19.29, 14.26], [6.5, 19.16, 14.41], [5.67, 10.8, 14.74], [3.28, 10.86, 14.95], [2.39, 15.22, 15.7], [0.0, 15.44, 15.72], [5.9, 17.73, 16.1], [3.25, 17.71, 16.12], [6.53, 11.62, 17.13], [2.63, 11.61, 17.14], [3.28, 13.89, 17.53], [5.67, 14.12, 17.55], [0.0, 18.48, 18.29], [2.39, 18.54, 18.51], [3.23, 20.65, 18.83], [5.52, 20.52, 18.99], [2.24, 14.91, 19.43], [6.5, 14.78, 19.58], [5.67, 16.89, 19.9], [3.28, 16.95, 20.12], [2.39, 10.84, 20.87], [0.0, 11.06, 20.89], [5.9, 13.35, 21.27], [3.25, 13.33, 21.29], [6.53, 17.71, 22.3], [2.63, 17.7, 22.31], [3.28, 19.98, 22.69], [5.67, 20.21, 22.72], [0.0, 14.1, 23.46], [2.39, 14.15, 23.68], [3.23, 16.27, 24.0], [5.52, 16.14, 24.15], [2.24, 10.53, 24.6], [6.5, 20.87, 24.75], [5.67, 12.51, 25.07], [3.28, 12.57, 25.29], [2.39, 16.93, 26.03], [0.0, 17.16, 26.05], [5.9, 19.45, 26.44], [3.25, 19.41, 26.45], [0.08, 13.15, 27.5], [2.72, 13.28, 27.54], [3.29, 15.59, 27.95], [5.71, 15.7, 27.84], [-0.04, 20.29, 28.65], [2.33, 20.27, 28.8], [3.11, 11.81, 29.39], [5.52, 11.95, 29.63], [2.23, 16.96, 29.7], [6.51, 16.65, 29.76], [5.37, 18.59, 29.96], [2.71, 19.1, 31.01], [1.76, 9.14, 32.01], [3.15, 12.13, 31.68], [5.91, 15.44, 31.71], [3.24, 14.43, 30.53], [0.73, 18.37, 43.23], [4.01, 18.37, 42.08], [1.67, 19.87, 40.11], [4.95, 19.87, 39.0], [0.82, 18.42, 36.96], [4.22, 18.29, 35.91], [2.15, 19.6, 33.88], [5.2, 19.6, 32.54], [2.6, 0.42, 43.23], [5.88, 0.41, 42.08], [3.54, 1.92, 40.11], [0.26, 1.92, 39.0], [2.67, 0.38, 37.02], [5.94, 0.54, 35.58], [2.77, 1.97, 34.07], [5.46, 2.41, 31.87], [4.48, 3.41, 43.23], [1.2, 3.41, 42.08], [5.42, 4.91, 40.11], [2.14, 4.91, 39.0], [4.33, 3.35, 37.14], [1.01, 3.61, 36.15], [4.95, 4.68, 34.34], [1.6, 5.0, 32.91], [1.67, 9.4, 43.23], [4.95, 9.39, 42.08], [2.61, 10.89, 40.11], [5.88, 10.89, 39.0], [1.65, 9.4, 37.03], [4.95, 9.38, 35.89], [2.72, 10.8, 34.03], [5.94, 10.69, 32.32], [6.35, 6.4, 43.23], [3.07, 6.4, 42.08], [0.73, 7.9, 40.11], [4.01, 7.9, 39.0], [6.2, 6.42, 37.03], [2.91, 6.45, 35.96], [0.62, 7.87, 34.19], [3.97, 7.67, 32.74], [3.54, 12.39, 43.23], [0.26, 12.38, 42.08], [4.48, 13.89, 40.11], [1.2, 13.89, 39.0], [3.5, 12.4, 36.97], [0.19, 12.31, 35.8], [4.45, 13.7, 33.77], [1.29, 13.75, 32.93], [5.41, 15.38, 43.23], [2.14, 15.38, 42.08], [6.35, 16.88, 40.11], [3.07, 16.88, 39.0], [5.54, 15.33, 36.92], [2.3, 15.4, 35.81], [6.54, 16.87, 34.08], [3.25, 16.76, 32.58]], "largest_force_eV_per_A": 0.051}, "notes_on_the_results": {"known_limit": "The crystals have begun to react or mix, which the values include, where atoms have lost at least half of their shortest bonds to their own crystal and are bonded to the other: 2 Se of Cu₂CdSiSe₄ (from Si to Tm), 2 Cu of Cu₂CdSiSe₄ (from Se to Tm) and 2 Se of Cu₂CdSiSe₄ (from Cu to Tm). Against measurements of liquid metals on crystals with a gap, this method's works of separation did worse than predicting no change. They are those of ideal, clean faces, and can be many times the measured ones, above all on diamond, SiC and nitrides. Where our DFT code holds a lanthanide's 4f shell in the core, it uses pslibrary's PAW files with an added f projector. That projector was set by agreement with VASP, so a repeat in VASP isn't wholly independent.", "warnings": ["The Fermi level has reached r²SCAN's own conduction band, whose carriers hold it back, so the barriers are less sure. The edges are read just behind the relaxed atoms.", "The joined cell has rearranged, moving an atom of Cu in Cu₂CdSiSe₄ by 3.8 Å and an atom of Tm in Tm by 1.7 Å, and another search could end elsewhere."]}, "run_times": ["structure search with the learned potential PET-MAD and D3 (216 atoms): 542 s on 16 vCPUs (AMD EPYC).", "r²SCAN+rVV10 potentials and edges of a bulk crystal in our DFT code (16 atoms): 9 s on 16 vCPUs (AMD EPYC).", "HSE06 band edges of a bulk crystal in our DFT code (16 atoms): 16 s on 16 vCPUs (AMD EPYC).", "r²SCAN+rVV10 relaxation of a slab in our DFT code (216 atoms): 2,841 s on 60 vCPUs (AMD EPYC).", "r²SCAN+rVV10 single point of a slab in our DFT code (216 atoms): 755 s on 60 vCPUs (AMD EPYC).", "r²SCAN+rVV10 relaxation of a slab in our DFT code, 2 runs (56 to 160 atoms): 121 to 798 s each on 16 vCPUs (Intel Xeon).", "r²SCAN+rVV10 single point of a slab in our DFT code, 2 runs (56 to 160 atoms): 98 to 1,097 s each on 16 vCPUs (Intel Xeon)."]}